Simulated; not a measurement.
{"reaction": "Ta((CH3)3CN)(N(CH3)2)3 + OH → Ta((CH3)3CN)(CH3NCH2)(N(CH3)2)2 + H2O", "what": "Abstraction in the gas: OH takes H from C.", "abbreviations": {"(CH3)3CN": "tert-butylimido, bound by N"}, "about": "One reaction of two uncharged molecules in the gas. The first is a precursor for atomic layer or chemical vapour deposition, a fragment of one or the product of its earlier exchanges, and the other a co-reactant, etchant, by-product or radical that it may meet. Such reactions run where doses overlap, and are only analogues of those on a surface. The reaction was listed by rule, so the same pair may react faster in another way, and its molecules may never have been made. Each is taken as a monomer, though some, such as BH3 and many of Al's, dimerise. Formulas show which atoms are joined, and no multiple bonds.", "method": {"program": "PySCF 2.15.1, in Gaussian basis sets with density fitting. Elements beyond Kr have scalar-relativistic core potentials, and lighter ones no relativity.", "search": "The learned potential OrbMol-v2 searched each molecule's shapes, conformers and spins. It sought the path from random guesses with the bonds half made, and by drawing the free molecules together, and followed each saddle down on both sides. Isomers of one complex are taken to interconvert freely.", "structures": "The lowest few forms of each molecule and the lowest path's saddles were relaxed in ωB97X-D3(BJ), in def2-TZVP with def2-SVP on C and H. So were that path's intermediates, and the reactants' complex and the deepest one where the potential binds them by over 34 kJ/mol, in one whole spin. That functional also gave the harmonic vibrations (by finite differences), the dipoles, the Mayer bond orders and the Hirshfeld charges, whose free atoms are spherical, spin-restricted Hartree–Fock ones.", "energies": "Single points on those structures in def2-TZVPD, with no counterpoise correction. ωB97M-V is the main method, and each molecule has the spin that is lowest in it. Open shells are unrestricted, and so is a singlet saddle, pair's complex or molecule with a partly filled d shell, where ωB97X-D3(BJ) finds that lower. Those states were tested for stability only in that functional, from which the others start. The d⁰ molecules of Cr, Ru and Os were tested too, unless a doubt says otherwise, but are taken as open shells only where all four functionals prefer that by 8 kJ/mol or more, since exact exchange favours it. Other singlet molecules are restricted and untested. r²SCAN has no exact exchange, and usually puts barriers too low. Spin–orbit coupling is left out, but for the levels of free O, OH and halogen atoms, which are from separate first-order PBE0 runs in our DFT code.", "thermal_terms": "Ideal gases at 1 bar, of rigid rotors with unscaled harmonic vibrations, each in one conformer. The entropy of modes under about 100 cm⁻¹ is damped by Grimme's formula. All the methods share these terms.", "rates": "Transition-state theory from the free reactants over each saddle, with Eckart's tunnelling. That is in series with their meeting, as hard spheres 5 Å across, and with the products' parting, by detailed balance with such a meeting (or for a single product, with its falling apart at kT/h). They're forward rates, in the limit of high pressure, with any complex in a steady state. An error of 10 kJ/mol changes one eightfold at 300 °C. The shared entropies' error can be tenfold too, and isn't in the spread."}, "known_errors": ["Against measurements on small molecules, ωB97M-V missed three of our five marks. Its reaction enthalpies are off by 7 kJ/mol on average (8%) in 27 cases with no transition metal, which passed, and by 20 (24%) in 14 with one, which missed. Its 16 rates of abstraction are off threefold on average, which passed. Its 12 other rates are off twentyfold, and their changes between like cases by 106%, which missed. The worst are its only two of transition metals: Ti(NMe2)4 with NH3 is ten million times too slow, for no known reason, and Fe(CO)4 with H2, which changes spin, 20,000 times too fast. Its 20 activation energies are off by 7 kJ/mol (42%), which missed. In that order CCSD(T), which lacks that Ti case, is off by 6%, 16%, elevenfold, eightfold and 21%. Four more cases have no calculated rate. Nearly all the rates are of silanes and germanes, and none is of Mo, W, Ru, Rh or Ir, nor of an exchange between centres, a silylation, an addition to an oxo or a transfer of O.", "In 47 random cases with a rate, most of them small, a separate search from other random starts gave one over ten times higher in 1 (2%), by 300,000 times, and over ten times lower in 2.", "DFT refines only the potential's lowest saddle for a stage, unless that fails. "], "molecules": {"Ta((CH3)3CN)(N(CH3)2)3": {"spin": "singlet", "reacting_bonds": ["C–H 1.10 Å, order 0.95"], "charges_e": ["Ta +0.67", "C -0.07"], "dipole_D": 1.52, "symmetry_number": 3}, "OH": {"spin": "doublet", "dipole_D": 1.75, "symmetry_number": 1}, "Ta((CH3)3CN)(CH3NCH2)(N(CH3)2)2": {"spin": "doublet", "charges_e": ["Ta +0.68"], "dipole_D": 0.86, "symmetry_number": 1}, "H2O": {"spin": "singlet", "reacting_bonds": ["O–H 0.96 Å, order 1.00"], "dipole_D": 2.05, "symmetry_number": 2}}, "reaction_enthalpy_at_298_K_kJ_mol": {"ωB97M-V": -116.6, "PW6B95-D3(BJ)": -119.1, "PBE0-D3(BJ)": -117.6, "r²SCAN-D4": -122.3, "range": "5.7 kJ/mol, 5% of their mean size", "signs": "agree"}, "of_which_zero_point_kJ_mol": -3.7, "reaction_entropy_at_298_K_J_mol_K": 25.5, "ωB97M-V_reaction_free_energy_at_1_bar_kJ_mol": {"100 °C": -126.1, "200 °C": -128.7, "300 °C": -131.4, "400 °C": -134.1}, "paths": [{"whole_spin": "doublet", "tries": 88, "path": "The lowest found. A lower one may exist.", "stages": [{"no_barrier": "On the potential the free reactants can fall together into the products' complex with no barrier. ωB97X-D3(BJ) single points at 17 places on that approach, from +5 to -125 kJ/mol over those molecules in their lowest spins, show none over 4 kJ/mol, though one between two of them wouldn't show, and that functional and basis tend to bind more than ωB97M-V does."}], "lowest_complexes_found": [{"what": "the reactants' complex", "enthalpy_over_the_free_reactants_at_298_K_kJ_mol": {"ωB97M-V": -209.4, "PW6B95-D3(BJ)": -210.9, "PBE0-D3(BJ)": -207.9, "r²SCAN-D4": -227.5, "range": "19.6 kJ/mol, 9% of their mean size", "signs": "agree"}, "entropy_at_298_K_J_mol_K": -125.0, "parting": ["C–H 1.10 Å, order 0.95"], "forming": ["O–H 2.22 Å, order 0.00"], "other_bonds_between_the_two": ["Ta–O 2.00 Å, order 1.01"], "charge_on_the_first_reactants_atoms_e": 0.23, "spin_on_them": 1.0}]}], "rates": {"no_saddle": "The methods enter only by the reaction's free energy, so their agreement says nothing of the rate's error.", "°C": [100, 200, 300, 400], "log10_rate_constant_cm3_per_molecule_and_s": {"hard spheres": [-9.3, -9.2, -9.2, -9.1]}, "ωB97M-V_log10_chance_per_collision": [0.0, 0.0, 0.0, 0.0], "ωB97M-V_limited_at_300_°C_by": "the reactants' meeting, so this is only a ceiling, and the need to line up can make the real rate far lower"}, "run_times": ["search over shapes, conformers and spins, with the learned potential OrbMol-v2, 2 runs (41 to 42 atoms): 234 to 318 s each on 16 vCPUs (AMD EPYC).", "ωB97X-D3(BJ) relaxations and vibrations, and single points in four functionals, in PySCF, 2 runs (41 to 42 atoms): 6,239 to 7,902 s each on 32 vCPUs (AMD EPYC).", "search over shapes, conformers and spins, with the learned potential OrbMol-v2, 2 runs (2 to 3 atoms): 9 to 13 s each on 4 vCPUs (Intel Xeon).", "ωB97X-D3(BJ) relaxations and vibrations, and single points in four functionals, in PySCF, 2 runs (2 to 3 atoms): 7 to 18 s each on 4 vCPUs (AMD EPYC).", "search for a reaction's path, with the learned potential OrbMol-v2 (44 atoms): 1,464 s on 16 vCPUs (Intel Xeon).", "ωB97X-D3(BJ) single points along a path, in PySCF (44 atoms): 5,287 s on 32 vCPUs (AMD EPYC).", "ωB97X-D3(BJ) relaxation of a complex, its vibrations, and single points in four functionals, in PySCF (44 atoms): 17,145 s on 32 vCPUs (AMD EPYC)."]}